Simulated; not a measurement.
{"series": "Thermal ALD on IrAl(110) from Ir(CH2CHCH2)3", "what_changes": "the co-reactant", "about": "These values are gathered from the members' own records, and the series may have further members that aren't given here. A pair of members is compared in the methods that have both. The methods disagree on it if two put it in opposite orders, each by more than any stated margin, and it's otherwise too close to tell if one is within that margin. Signs are counted likewise. A percentage is null where the mean size is within the margin. Agreement between methods doesn't show that they're right.", "quantities": [{"quantity": "the lowest temperature at which the film grows, limited or not, in K", "methods_and_checks": ["Our own mean-field simulations of thermal ALD on one face of the film, every 25 °C from 50 to 650 °C, with rate constants from plane-wave DFT: rev-vdW-DF2's structures and vibrations, and each functional's single points. Doses are 10 Pa of the precursor for 2 s and 100 Pa of each co-reactant for 10 s. optB88-vdW is close kin to rev-vdW-DF2, and RPBE has no dispersion, which can give a molecule a false barrier to landing. The model has only the film's own surface and buries free carbon only where a quantity says so, so it can miss the decomposition that ends a real window. It assumes that by-products never return, so that an uphill cycle can run, that a dose of Si or B limits itself, and that just one layer of a compound film can react in a cycle, and mixes freely. It also assumes that H and a co-reactant's own species don't crowd the precursor's, though in DFT's layers they do. Many windows rest on that, so a note gives rev-vdW-DF2's value with shared crowding where it differs. Each cycle has its own list of steps, whose choice can change a carbon-bearing precursor's growth hundreds of times, and decide whether there is any. A full layer can jam, since a step's products need their whole size in it, which can give a false lack of growth. Growth can be very sensitive to those sizes: making one residue 7% smaller cut one cycle's a hundredfold, and giving fragments that differ only in H their own sizes, in place of one, moved some onsets by over 200 K, in several functionals alike. Growth counts as the film's where it's near its composition, the precursor doesn't go on depositing with its residues, and no one foreign solid stays favoured, with over one atom a nm² of its foreign elements on the face, through all the doses (in unlimited growth, the precursor's) of the last cycle, or of most of the last ones where they swing. One usually is after some dose, so a real film may be impure. Growth doesn't count as self-limited where a longer dose of the precursor, or of a co-reactant with Al or Zn, was found to raise the deposit steeply, to several layers. All four functionals put every checked deposition from a halide, a carbonyl or RuO4 too far uphill, by about half of its enthalpy's mean size, so a lack of growth, or etching, may be false even where they agree. This model missed our pass mark against published processes (70% of each outcome right, and temperatures within 50 K, better than guessing their median and 75% in order). So did an earlier version, whose cases guided its changes. It ran at its own doses, on flat faces, and is fitted to no case, but wasn't built blind to any. Growth counted, self-limited or not, at any temperature that the paper tried, unless one foreign solid stayed favoured. The figures are rev-vdW-DF2's. Its new cases are too few for a pass. Of 6 processes that grew the metal, it grew it in 3, but all of those are just old cases with one more dose. In 6 that grew an oxide or a nitride, it grew no metal, but nothing else either. For 7 precursors, its temperatures of decomposition were a mean 219 K from the published ones (42% of the absolute temperature; +162 K with its sign), or 120 K (23%; +40 K) if their carbon can become graphite, against 85 K for guessing their median. Many of the published ones are only upper bounds, and one is disputed. On the old cases, which are no test of the changes, it grew the metal in 19 of the 24 that did (RPBE in 4, and rev-vdW-DF2 in 2 if every adsorbate crowds every other), and wrongly in 3 of the 11 that didn't. It was off by 78 K (16%; +58 K) in 18 lowest reported temperatures of growth, against 47 K for guessing, and by 267 K (50%; +255 K) in 8 of decomposition, or 126 K (24%; +37 K) with graphite, against 86 K. Temperatures outside 50 to 650 °C count as those ends, and without graphite 9 of the 15 precursors didn't decompose below 650 °C. Most of the processes that grew the metal burn the ligands of Ru, Rh or Ir, and none confirms the model's growth from a chloride, or of a silicide or an aluminide. The model also missed our pass mark on published processes for Co, Cu, Ni, Pt, W and four nitrides, with no silicide or aluminide among them. They were listed beforehand, but the model was then changed after runs on closely related cycles, and a few weren't calculated. In rev-vdW-DF2 it grew the metal in 13 of 15 that did (7 if every adsorbate crowds every other, and 4 in RPBE), though two of those were only a Cu precursor's own decomposition. The count stayed at 13 until more of nitrogen's steps were added, which made it 14, but that came after these results had been seen, so the gain is no test. It grew the metal in just 2 of 12 more that had been set aside as poorer tests. It grew a conducting nitride in 2 of 10 that did, and only from 450 °C. Of 28 that gave an oxide, another nitride or nothing, it wrongly grew the conductor in 11 (4 with that crowding), and nothing in 14. With O₂ or O₃ as the only co-reactant, all 12 processes of Co, Cu, Ni and W really gave oxides, but it gave the metal in 7. It was off by a mean 122 K (23% of the absolute temperature; +89 K with its sign) in 11 lowest reported temperatures of growth, most of all on the nitrides, against 79 K for guessing their median. In 11 temperatures of decomposition, many only bounds and none on Cu or Ni, it was off by 264 K (51%; +264 K), or 135 K (26%; +84 K) with graphite, against 66 K. Those figures count as 650 °C the 2 that didn't grow below that, and the 7 that didn't decompose (1 with graphite)."], "members": [{"member": "Al(C2H5)3", "note": "None up to 923 K in rev-vdW-DF2, r²SCAN+rVV10, optB88-vdW and RPBE. The precursor's carbon has no sink in the model's main runs, so any that stays shuts the face, and limits the growth by assumption. A lack of deposition by the precursor alone, or a window's upper end, is therefore no sign that it's stable. In the other limit, if its carbon can also become graphite with no barrier, which may be too easy, the precursor alone first goes on depositing at 275 °C in rev-vdW-DF2. Only bare C atoms and chains become graphite, so any other fragments can jam the face, and delay that by over 100 K."}, {"member": "Al(CH3)2Cl and then H2", "note": "None up to 923 K in RPBE. With shared crowding, 573 K. The cycles already deposit from 423 K in optB88-vdW (solid C), and only the favouring of that solid keeps this from counting. How much of it would form wasn't calculated. At 275 °C rev-vdW-DF2 favours solid C after Ir(CH2CHCH2)3, by 1.42 eV an atom; and C after Al(CH3)2Cl, by 1.58 eV an atom. The model keeps such atoms on top, for another dose to remove, so a real film may be less pure, or that solid. The precursor's carbon has no sink in the model's main runs, so any that stays shuts the face, and limits the growth by assumption. A lack of deposition by the precursor alone, or a window's upper end, is therefore no sign that it's stable. In the other limit, if its carbon can also become graphite with no barrier, which may be too easy, the precursor alone first goes on depositing at 275 °C in rev-vdW-DF2. Only bare C atoms and chains become graphite, so any other fragments can jam the face, and delay that by over 100 K. No calculated solid limits how fast AlHCl2 can leave, so that volatility is assumed.", "rev-vdW-DF2": 423.0, "r²SCAN+rVV10": 448.0, "optB88-vdW": 498.0}, {"member": "Al(CH3)3", "note": "None up to 923 K in rev-vdW-DF2, r²SCAN+rVV10, optB88-vdW and RPBE. The precursor's carbon has no sink in the model's main runs, so any that stays shuts the face, and limits the growth by assumption. A lack of deposition by the precursor alone, or a window's upper end, is therefore no sign that it's stable. In the other limit, if its carbon can also become graphite with no barrier, which may be too easy, the precursor alone first goes on depositing at 275 °C in rev-vdW-DF2. Only bare C atoms and chains become graphite, so any other fragments can jam the face, and delay that by over 100 K."}, {"member": "Al(CH3)3 and then H2", "note": "None up to 923 K in rev-vdW-DF2, optB88-vdW and RPBE. The cycles already deposit from 548 K in rev-vdW-DF2 (solid C) and 548 K in optB88-vdW (solid C), and only the favouring of that solid keeps this from counting. How much of it would form wasn't calculated. The precursor's carbon has no sink in the model's main runs, so any that stays shuts the face, and limits the growth by assumption. A lack of deposition by the precursor alone, or a window's upper end, is therefore no sign that it's stable. In the other limit, if its carbon can also become graphite with no barrier, which may be too easy, the precursor alone first goes on depositing at 275 °C in rev-vdW-DF2. Only bare C atoms and chains become graphite, so any other fragments can jam the face, and delay that by over 100 K. Growth counts as self-limited at 350 to 425 °C in optB88-vdW, but may not be saturated, since at up to 100 K less the deposit rises steeply with a longer dose.", "r²SCAN+rVV10": 573.0}, {"member": "Al(CH3CH(CH2)CH3)3", "note": "None up to 923 K in rev-vdW-DF2, r²SCAN+rVV10, optB88-vdW and RPBE. The precursor's carbon has no sink in the model's main runs, so any that stays shuts the face, and limits the growth by assumption. A lack of deposition by the precursor alone, or a window's upper end, is therefore no sign that it's stable. In the other limit, if its carbon can also become graphite with no barrier, which may be too easy, the precursor alone first goes on depositing at 275 °C in rev-vdW-DF2. Only bare C atoms and chains become graphite, so any other fragments can jam the face, and delay that by over 100 K."}, {"member": "Al(N(CH3)2)3 and then H2", "note": "None up to 923 K in RPBE. With shared crowding, 573 K. At 275 °C rev-vdW-DF2 favours solid C after Ir(CH2CHCH2)3, by 1.37 eV an atom; and C after Al(N(CH3)2)3, by 1.46 eV an atom. The model keeps such atoms on top, for another dose to remove, so a real film may be less pure, or that solid. The precursor's carbon has no sink in the model's main runs, so any that stays shuts the face, and limits the growth by assumption. A lack of deposition by the precursor alone, or a window's upper end, is therefore no sign that it's stable. In the other limit, if its carbon can also become graphite with no barrier, which may be too easy, the precursor alone first goes on depositing at 275 °C in rev-vdW-DF2. Only bare C atoms and chains become graphite, so any other fragments can jam the face, and delay that by over 100 K.", "rev-vdW-DF2": 548.0, "r²SCAN+rVV10": 598.0, "optB88-vdW": 523.0}, {"member": "AlCl3 and then H2", "note": "None up to 923 K in RPBE. With shared crowding, none. At 350 °C rev-vdW-DF2 favours solid C after Ir(CH2CHCH2)3, by 1.29 eV an atom; and C after AlCl3, by 0.99 eV an atom. The model keeps such atoms on top, for another dose to remove, so a real film may be less pure, or that solid. The precursor's carbon has no sink in the model's main runs, so any that stays shuts the face, and limits the growth by assumption. A lack of deposition by the precursor alone, or a window's upper end, is therefore no sign that it's stable. In the other limit, if its carbon can also become graphite with no barrier, which may be too easy, the precursor alone first goes on depositing at 275 °C in rev-vdW-DF2. Only bare C atoms and chains become graphite, so any other fragments can jam the face, and delay that by over 100 K.", "rev-vdW-DF2": 548.0, "r²SCAN+rVV10": 598.0, "optB88-vdW": 573.0}, {"member": "AlH(CH3)2", "note": "None up to 923 K in rev-vdW-DF2, r²SCAN+rVV10, optB88-vdW and RPBE. The precursor's carbon has no sink in the model's main runs, so any that stays shuts the face, and limits the growth by assumption. A lack of deposition by the precursor alone, or a window's upper end, is therefore no sign that it's stable. In the other limit, if its carbon can also become graphite with no barrier, which may be too easy, the precursor alone first goes on depositing at 275 °C in rev-vdW-DF2. Only bare C atoms and chains become graphite, so any other fragments can jam the face, and delay that by over 100 K."}, {"member": "AlH3(N(CH3)3)", "note": "None up to 923 K in rev-vdW-DF2, r²SCAN+rVV10, optB88-vdW and RPBE. The precursor's carbon has no sink in the model's main runs, so any that stays shuts the face, and limits the growth by assumption. A lack of deposition by the precursor alone, or a window's upper end, is therefore no sign that it's stable. In the other limit, if its carbon can also become graphite with no barrier, which may be too easy, the precursor alone first goes on depositing at 275 °C in rev-vdW-DF2. Only bare C atoms and chains become graphite, so any other fragments can jam the face, and delay that by over 100 K."}, {"member": "AlI3 and then H2", "note": "None up to 923 K in RPBE. With shared crowding, 848 K. At 275 °C rev-vdW-DF2 favours solid C after Ir(CH2CHCH2)3, by 1.42 eV an atom; and C after AlI3, by 1.35 eV an atom. The model keeps such atoms on top, for another dose to remove, so a real film may be less pure, or that solid. The precursor's carbon has no sink in the model's main runs, so any that stays shuts the face, and limits the growth by assumption. A lack of deposition by the precursor alone, or a window's upper end, is therefore no sign that it's stable. In the other limit, if its carbon can also become graphite with no barrier, which may be too easy, the precursor alone first goes on depositing at 275 °C in rev-vdW-DF2. Only bare C atoms and chains become graphite, so any other fragments can jam the face, and delay that by over 100 K.", "rev-vdW-DF2": 423.0, "r²SCAN+rVV10": 448.0, "optB88-vdW": 398.0}], "agreement": {"margin": 25.0, "all methods": {"on_each_member's_sign": {"agree": 4, "disagree": 0}, "on_each_pair's_order": {"agree": 3, "disagree": 0, "too_close_to_tell": 3}}, "rev-vdW-DF2 against r²SCAN+rVV10": {"on_each_member's_sign": {"agree": 4, "disagree": 0}, "on_each_pair's_order": {"agree": 4, "disagree": 0, "too_close_to_tell": 2}, "mean_difference": -37.5, "mean_absolute_difference_as_percent_of_the_mean_size": 7.2, "mean_absolute_difference_in_changes_between_members_as_percent_of_their_mean_size": 16.7}, "optB88-vdW against r²SCAN+rVV10": {"on_each_member's_sign": {"agree": 4, "disagree": 0}, "on_each_pair's_order": {"agree": 3, "disagree": 0, "too_close_to_tell": 3}, "mean_difference": -25.0, "mean_absolute_difference_as_percent_of_the_mean_size": 9.6, "mean_absolute_difference_in_changes_between_members_as_percent_of_their_mean_size": 66.7}}}, {"quantity": "the width of the film's window of self-limited growth up to 400 °C, in K (25 for each temperature in it)", "methods_and_checks": ["Our own mean-field simulations of thermal ALD on one face of the film, every 25 °C from 50 to 650 °C, with rate constants from plane-wave DFT: rev-vdW-DF2's structures and vibrations, and each functional's single points. Doses are 10 Pa of the precursor for 2 s and 100 Pa of each co-reactant for 10 s. optB88-vdW is close kin to rev-vdW-DF2, and RPBE has no dispersion, which can give a molecule a false barrier to landing. The model has only the film's own surface and buries free carbon only where a quantity says so, so it can miss the decomposition that ends a real window. It assumes that by-products never return, so that an uphill cycle can run, that a dose of Si or B limits itself, and that just one layer of a compound film can react in a cycle, and mixes freely. It also assumes that H and a co-reactant's own species don't crowd the precursor's, though in DFT's layers they do. Many windows rest on that, so a note gives rev-vdW-DF2's value with shared crowding where it differs. Each cycle has its own list of steps, whose choice can change a carbon-bearing precursor's growth hundreds of times, and decide whether there is any. A full layer can jam, since a step's products need their whole size in it, which can give a false lack of growth. Growth can be very sensitive to those sizes: making one residue 7% smaller cut one cycle's a hundredfold, and giving fragments that differ only in H their own sizes, in place of one, moved some onsets by over 200 K, in several functionals alike. Growth counts as the film's where it's near its composition, the precursor doesn't go on depositing with its residues, and no one foreign solid stays favoured, with over one atom a nm² of its foreign elements on the face, through all the doses (in unlimited growth, the precursor's) of the last cycle, or of most of the last ones where they swing. One usually is after some dose, so a real film may be impure. Growth doesn't count as self-limited where a longer dose of the precursor, or of a co-reactant with Al or Zn, was found to raise the deposit steeply, to several layers. All four functionals put every checked deposition from a halide, a carbonyl or RuO4 too far uphill, by about half of its enthalpy's mean size, so a lack of growth, or etching, may be false even where they agree. This model missed our pass mark against published processes (70% of each outcome right, and temperatures within 50 K, better than guessing their median and 75% in order). So did an earlier version, whose cases guided its changes. It ran at its own doses, on flat faces, and is fitted to no case, but wasn't built blind to any. Growth counted, self-limited or not, at any temperature that the paper tried, unless one foreign solid stayed favoured. The figures are rev-vdW-DF2's. Its new cases are too few for a pass. Of 6 processes that grew the metal, it grew it in 3, but all of those are just old cases with one more dose. In 6 that grew an oxide or a nitride, it grew no metal, but nothing else either. For 7 precursors, its temperatures of decomposition were a mean 219 K from the published ones (42% of the absolute temperature; +162 K with its sign), or 120 K (23%; +40 K) if their carbon can become graphite, against 85 K for guessing their median. Many of the published ones are only upper bounds, and one is disputed. On the old cases, which are no test of the changes, it grew the metal in 19 of the 24 that did (RPBE in 4, and rev-vdW-DF2 in 2 if every adsorbate crowds every other), and wrongly in 3 of the 11 that didn't. It was off by 78 K (16%; +58 K) in 18 lowest reported temperatures of growth, against 47 K for guessing, and by 267 K (50%; +255 K) in 8 of decomposition, or 126 K (24%; +37 K) with graphite, against 86 K. Temperatures outside 50 to 650 °C count as those ends, and without graphite 9 of the 15 precursors didn't decompose below 650 °C. Most of the processes that grew the metal burn the ligands of Ru, Rh or Ir, and none confirms the model's growth from a chloride, or of a silicide or an aluminide. The model also missed our pass mark on published processes for Co, Cu, Ni, Pt, W and four nitrides, with no silicide or aluminide among them. They were listed beforehand, but the model was then changed after runs on closely related cycles, and a few weren't calculated. In rev-vdW-DF2 it grew the metal in 13 of 15 that did (7 if every adsorbate crowds every other, and 4 in RPBE), though two of those were only a Cu precursor's own decomposition. The count stayed at 13 until more of nitrogen's steps were added, which made it 14, but that came after these results had been seen, so the gain is no test. It grew the metal in just 2 of 12 more that had been set aside as poorer tests. It grew a conducting nitride in 2 of 10 that did, and only from 450 °C. Of 28 that gave an oxide, another nitride or nothing, it wrongly grew the conductor in 11 (4 with that crowding), and nothing in 14. With O₂ or O₃ as the only co-reactant, all 12 processes of Co, Cu, Ni and W really gave oxides, but it gave the metal in 7. It was off by a mean 122 K (23% of the absolute temperature; +89 K with its sign) in 11 lowest reported temperatures of growth, most of all on the nitrides, against 79 K for guessing their median. In 11 temperatures of decomposition, many only bounds and none on Cu or Ni, it was off by 264 K (51%; +264 K), or 135 K (26%; +84 K) with graphite, against 66 K. Those figures count as 650 °C the 2 that didn't grow below that, and the 7 that didn't decompose (1 with graphite)."], "members": [{"member": "Al(C2H5)3", "note": "The precursor's carbon has no sink in the model's main runs, so any that stays shuts the face, and limits the growth by assumption. A lack of deposition by the precursor alone, or a window's upper end, is therefore no sign that it's stable. In the other limit, if its carbon can also become graphite with no barrier, which may be too easy, the precursor alone first goes on depositing at 275 °C in rev-vdW-DF2. Only bare C atoms and chains become graphite, so any other fragments can jam the face, and delay that by over 100 K.", "rev-vdW-DF2": 0.0, "r²SCAN+rVV10": 0.0, "optB88-vdW": 0.0, "RPBE": 0.0}, {"member": "Al(CH3)2Cl and then H2", "note": "With shared crowding, 25 K. The precursor's own deposition leaves 125 K of rev-vdW-DF2's window if its carbon can also become graphite with no barrier. At 275 °C rev-vdW-DF2 favours solid C after Ir(CH2CHCH2)3, by 1.42 eV an atom; and C after Al(CH3)2Cl, by 1.58 eV an atom. The model keeps such atoms on top, for another dose to remove, so a real film may be less pure, or that solid. The precursor's carbon has no sink in the model's main runs, so any that stays shuts the face, and limits the growth by assumption. A lack of deposition by the precursor alone, or a window's upper end, is therefore no sign that it's stable. In the other limit, if its carbon can also become graphite with no barrier, which may be too easy, the precursor alone first goes on depositing at 275 °C in rev-vdW-DF2. Only bare C atoms and chains become graphite, so any other fragments can jam the face, and delay that by over 100 K. No calculated solid limits how fast AlHCl2 can leave, so that volatility is assumed.", "rev-vdW-DF2": 275.0, "r²SCAN+rVV10": 250.0, "optB88-vdW": 200.0, "RPBE": 0.0}, {"member": "Al(CH3)3", "note": "The precursor's carbon has no sink in the model's main runs, so any that stays shuts the face, and limits the growth by assumption. A lack of deposition by the precursor alone, or a window's upper end, is therefore no sign that it's stable. In the other limit, if its carbon can also become graphite with no barrier, which may be too easy, the precursor alone first goes on depositing at 275 °C in rev-vdW-DF2. Only bare C atoms and chains become graphite, so any other fragments can jam the face, and delay that by over 100 K.", "rev-vdW-DF2": 0.0, "r²SCAN+rVV10": 0.0, "optB88-vdW": 0.0, "RPBE": 0.0}, {"member": "Al(CH3)3 and then H2", "note": "The precursor's carbon has no sink in the model's main runs, so any that stays shuts the face, and limits the growth by assumption. A lack of deposition by the precursor alone, or a window's upper end, is therefore no sign that it's stable. In the other limit, if its carbon can also become graphite with no barrier, which may be too easy, the precursor alone first goes on depositing at 275 °C in rev-vdW-DF2. Only bare C atoms and chains become graphite, so any other fragments can jam the face, and delay that by over 100 K. Growth counts as self-limited at 350 to 425 °C in optB88-vdW, but may not be saturated, since at up to 100 K less the deposit rises steeply with a longer dose.", "rev-vdW-DF2": 0.0, "r²SCAN+rVV10": 25.0, "optB88-vdW": 0.0, "RPBE": 0.0}, {"member": "Al(CH3CH(CH2)CH3)3", "note": "The precursor's carbon has no sink in the model's main runs, so any that stays shuts the face, and limits the growth by assumption. A lack of deposition by the precursor alone, or a window's upper end, is therefore no sign that it's stable. In the other limit, if its carbon can also become graphite with no barrier, which may be too easy, the precursor alone first goes on depositing at 275 °C in rev-vdW-DF2. Only bare C atoms and chains become graphite, so any other fragments can jam the face, and delay that by over 100 K.", "rev-vdW-DF2": 0.0, "r²SCAN+rVV10": 0.0, "optB88-vdW": 0.0, "RPBE": 0.0}, {"member": "Al(N(CH3)2)3 and then H2", "note": "The precursor's own deposition leaves 0 K of rev-vdW-DF2's window if its carbon can also become graphite with no barrier. At 275 °C rev-vdW-DF2 favours solid C after Ir(CH2CHCH2)3, by 1.37 eV an atom; and C after Al(N(CH3)2)3, by 1.46 eV an atom. The model keeps such atoms on top, for another dose to remove, so a real film may be less pure, or that solid. The precursor's carbon has no sink in the model's main runs, so any that stays shuts the face, and limits the growth by assumption. A lack of deposition by the precursor alone, or a window's upper end, is therefore no sign that it's stable. In the other limit, if its carbon can also become graphite with no barrier, which may be too easy, the precursor alone first goes on depositing at 275 °C in rev-vdW-DF2. Only bare C atoms and chains become graphite, so any other fragments can jam the face, and delay that by over 100 K.", "rev-vdW-DF2": 25.0, "r²SCAN+rVV10": 25.0, "optB88-vdW": 75.0, "RPBE": 0.0}, {"member": "AlCl3 and then H2", "note": "With shared crowding, 0 K. The precursor's own deposition leaves 0 K of rev-vdW-DF2's window if its carbon can also become graphite with no barrier. At 350 °C rev-vdW-DF2 favours solid C after Ir(CH2CHCH2)3, by 1.29 eV an atom; and C after AlCl3, by 0.99 eV an atom. The model keeps such atoms on top, for another dose to remove, so a real film may be less pure, or that solid. The precursor's carbon has no sink in the model's main runs, so any that stays shuts the face, and limits the growth by assumption. A lack of deposition by the precursor alone, or a window's upper end, is therefore no sign that it's stable. In the other limit, if its carbon can also become graphite with no barrier, which may be too easy, the precursor alone first goes on depositing at 275 °C in rev-vdW-DF2. Only bare C atoms and chains become graphite, so any other fragments can jam the face, and delay that by over 100 K.", "rev-vdW-DF2": 150.0, "r²SCAN+rVV10": 100.0, "optB88-vdW": 100.0, "RPBE": 0.0}, {"member": "AlH(CH3)2", "note": "The precursor's carbon has no sink in the model's main runs, so any that stays shuts the face, and limits the growth by assumption. A lack of deposition by the precursor alone, or a window's upper end, is therefore no sign that it's stable. In the other limit, if its carbon can also become graphite with no barrier, which may be too easy, the precursor alone first goes on depositing at 275 °C in rev-vdW-DF2. Only bare C atoms and chains become graphite, so any other fragments can jam the face, and delay that by over 100 K.", "rev-vdW-DF2": 0.0, "r²SCAN+rVV10": 0.0, "optB88-vdW": 0.0, "RPBE": 0.0}, {"member": "AlH3(N(CH3)3)", "note": "The precursor's carbon has no sink in the model's main runs, so any that stays shuts the face, and limits the growth by assumption. A lack of deposition by the precursor alone, or a window's upper end, is therefore no sign that it's stable. In the other limit, if its carbon can also become graphite with no barrier, which may be too easy, the precursor alone first goes on depositing at 275 °C in rev-vdW-DF2. Only bare C atoms and chains become graphite, so any other fragments can jam the face, and delay that by over 100 K.", "rev-vdW-DF2": 0.0, "r²SCAN+rVV10": 0.0, "optB88-vdW": 0.0, "RPBE": 0.0}, {"member": "AlI3 and then H2", "note": "With shared crowding, 0 K. The precursor's own deposition leaves 125 K of rev-vdW-DF2's window if its carbon can also become graphite with no barrier. At 275 °C rev-vdW-DF2 favours solid C after Ir(CH2CHCH2)3, by 1.42 eV an atom; and C after AlI3, by 1.35 eV an atom. The model keeps such atoms on top, for another dose to remove, so a real film may be less pure, or that solid. The precursor's carbon has no sink in the model's main runs, so any that stays shuts the face, and limits the growth by assumption. A lack of deposition by the precursor alone, or a window's upper end, is therefore no sign that it's stable. In the other limit, if its carbon can also become graphite with no barrier, which may be too easy, the precursor alone first goes on depositing at 275 °C in rev-vdW-DF2. Only bare C atoms and chains become graphite, so any other fragments can jam the face, and delay that by over 100 K.", "rev-vdW-DF2": 275.0, "r²SCAN+rVV10": 250.0, "RPBE": 0.0}]}]}